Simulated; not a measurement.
{"material": "P6₃/mmc Zr₂N₂S(0001) on C2/m As₂Te₃(001)", "family": "junctions of semiconductors and insulators", "design": {"substrate": "As2Te3", "film": "Zr2N2S", "fit": 1}, "method": "One abrupt interface between two stoichiometric slabs in vacuum, at 0 K, with the film strained to the substrate. Indices are on the axes of each space group's standard setting. Each crystal was relaxed beforehand in r²SCAN+rVV10 in VASP. The learned potential PET-MAD ranked its faces and endings, and with D3 chose the arrangement, and but for magnetic metals and some other magnets set the film's thinning and inner displacements and each slab's far face, which DFT holds as they are. r²SCAN+rVV10 in our DFT code (PAW, 480 eV, dipole correction) relaxed up to 6 Å on each side of the interface, and the same atoms of each slab alone, for up to three pairs of endings. The values are those of the pair with the highest work of separation less the cost of its two cuts, which is the potential's less what the bare slabs gain in DFT. Band edges are those of the unstrained bulk crystals in HSE06, plus any spin–orbit shift from r²SCAN in VASP, lined up by the atoms' potentials in each slab's middle, and followed to the interface along any field there.", "check_against_measurements": {"summary": "The valence offsets were compared with published measurements on 103 pairs, whatever face was measured, and the conduction offsets on 40, many of them derived from measured gaps. They were 0.91 and 0.93 eV off (root mean square). Half of the valence offsets were within 0.38 eV, but 19 missed by over 1 eV, and the worst by 3.9 eV. Sorted afterwards, those with a face that is said to be made neutral by a partly filled plane, or with a warning of a field, did no better than predicting no change, and those with a gap of over 6 eV were about 1.2 eV off. The work and the dipole are unchecked. About a fifth of the library was added after this comparison: most of its magnets, ordered alloys and semimetals, every crystal of over 24 atoms, and those with Pr, Nd or a noble gas.", "properties": {"valence offset": {"bar": "missed, with a mean error in a change of 0.92 eV, against a bar of 0.35 and 1.76 for predicting no change", "least_change_taken_as_resolved": "0.95 eV"}, "conduction offset": {"bar": "missed, with a mean error in a change of 0.70 eV, against a bar of 0.35 and 1.42 for predicting no change", "least_change_taken_as_resolved": "0.95 eV"}}}, "known_limit": "Our DFT code often warns that a k-mesh, which is shifted off Γ, lacks the crystal's symmetry. For 107 bulk crystals with that warning, the HSE06 gaps were within 0.1 eV of VASP's. Its effect on the slabs is untested.", "warnings": ["Spin–orbit coupling may close or invert As₂Te₃'s gap, which these edges don't allow for, so they may be out by a few tenths of an eV.", "Nothing tests how far the two crystals would react in time, or whether this interface could be grown. Other faces, endings or oxygen contents can give very different values."], "substrate": {"formula": "As2Te3", "space_group": "C2/m", "lattice_lengths_A": [14.653, 4.022, 10.022], "face": "(001)", "cells_in_the_ending": 1, "outer_planes_before_relaxing": "As, Te at 1.0 Å, Te at 1.5 Å, As at 3.0 Å", "on_the_relaxed_bare_face": "each element's outermost atom lies at a depth of 0.0 Å for As and 0.8 Å for Te", "hse06_gap_eV": 0.67, "r2scan_rvv10_gap_without_spin_orbit_coupling_eV": 0.57, "spin_orbit_coupling_included": true, "bare_ionisation_energy_eV": 4.89, "bare_electron_affinity_eV": 4.23}, "film": {"formula": "Zr2N2S", "space_group": "P6_3/mmc", "lattice_lengths_A": [3.612, 3.612, 12.842], "face": "(0001)", "cells_in_the_ending": 1, "outer_planes_before_relaxing": "N, Zr at 0.4 Å, S at 2.3 Å", "on_the_relaxed_bare_face": "each element's outermost atom lies at a depth of 0.0 Å for N, 0.5 Å for Zr and 2.4 Å for S", "note": "The lattice lengths are the unstrained crystal's, and the bare levels the strained film's.", "hse06_gap_eV": 1.43, "r2scan_rvv10_gap_without_spin_orbit_coupling_eV": 0.88, "spin_orbit_coupling_included": true, "bare_ionisation_energy_eV": 5.75, "bare_electron_affinity_eV": 4.31}, "fit": "8 cells of Zr₂N₂S(0001) on 3 of As₂Te₃(001), with [14-50] along [1-30], in 88.4 Å² and 250 atoms; the film is strained by +1.4% and −3.6% in the plane and +0.9% along its normal", "values": {"valence_offset_eV": -0.93, "conduction_offset_eV": -0.17, "work_of_separation_J_per_m2": 0.39, "shortest_distance_across_A": 1.96, "interface_dipole_eV": -0.08, "alignment": "staggered (type II), with the lower conduction edge in Zr₂N₂S and the higher valence edge in As₂Te₃"}, "standard_errors": {}, "definitions": {"valence_offset_eV": "The film's valence edge less the substrate's.", "conduction_offset_eV": "The film's conduction edge less the substrate's.", "work_of_separation_J_per_m2": "The energy to part the interface into two relaxed slabs, with the film still strained.", "shortest_distance_across_A": "The shortest distance between an atom of the substrate and one of the film.", "interface_dipole_eV": "How far joining raises the film's levels against the substrate's, from where a common vacuum level puts them."}, "search": ["the learned potential PET-MAD, with D3's dispersion, relaxed 32 placings, and has a work of separation of 0.46 J/m² for this one", "As₂Te₃ ends, before relaxing and in one cell of its face, in As, Te at 1.0 Å, Te at 1.5 Å, As at 3.0 Å", "Zr₂N₂S ends, before relaxing and in one cell of its face, in N, Zr at 0.4 Å, S at 2.3 Å"], "other_endings": [], "bonding": "shortest distance across 1.96 Å (N–As, the film's atom first); contacts within 1.17 times their covalent radii and 0.7 Å of both atoms' shortest: N–As 1.1 per nm² at 1.96 Å, Zr–As 2.3 per nm² at 2.89–3.11 Å, Zr–Te 2.3 per nm² at 3.19–3.57 Å", "structure": {"cell_A": [[-6.032, -7.327, 0.0], [6.032, -7.327, 0.0], [0.0, 0.0, 69.12]], "symbols": "As Te Te As Te Te As Te Te As As Te Te As Te Te As Te Te As As Te Te As Te Te As Te Te As As Te Te As Te Te As Te Te As As Te Te As Te Te As Te Te As As Te Te As Te Te As Te Te As As Te Te As Te Te As Te Te As As Te Te As Te Te As Te Te As As Te Te As Te Te As Te Te As N Zr S Zr N N Zr S Zr N N Zr S Zr N N Zr S Zr N N Zr S Zr N N Zr S Zr N N Zr S Zr N N Zr S Zr N N Zr S Zr N N Zr S Zr N N Zr S Zr N N Zr S Zr N N Zr S Zr N N Zr S Zr N N Zr S Zr N N Zr S Zr N N Zr S Zr N N Zr S Zr N N Zr S Zr N N Zr S Zr N N Zr S Zr N N Zr S Zr N N Zr S Zr N N Zr S Zr N N Zr S Zr N N Zr S Zr N N Zr S Zr N N Zr S Zr N N Zr S Zr N N Zr S Zr N N Zr S Zr N N Zr S Zr N", "substrate_atoms": 90, "positions_from_the_learned_potential_A": [[0.01, -0.35, 7.05], [-2.01, -5.22, 7.89], [4.04, -8.75, 8.48], [-0.0, -6.03, 9.86], [0.0, -3.52, 10.96], [-2.01, -7.03, 11.62], [-2.01, -4.5, 12.71], [4.02, -9.21, 14.17], [0.0, -5.41, 14.64], [0.0, -2.97, 15.67], [-2.01, -6.78, 16.92], [-2.01, -4.35, 17.95], [4.02, -7.87, 18.42], [0.0, -5.25, 19.88], [0.0, -2.72, 20.97], [-2.01, -6.23, 21.62], [-2.01, -3.69, 22.7], [4.02, -8.4, 24.16], [0.0, -4.6, 24.63], [0.0, -2.16, 25.66], [-2.01, -5.97, 26.91], [-2.01, -3.54, 27.94], [0.0, -7.06, 28.41], [0.0, -4.44, 29.87], [-0.03, -1.93, 30.95], [-1.98, -5.45, 31.57], [-2.09, -2.81, 32.78], [4.02, -7.46, 33.77], [0.02, -3.46, 34.93], [-0.1, -0.89, 35.36], [-2.0, -7.68, 7.05], [2.01, -5.22, 7.89], [-4.01, -8.75, 8.48], [4.02, -6.03, 9.86], [-2.01, -10.85, 10.96], [2.01, -7.03, 11.62], [2.01, -4.5, 12.71], [-4.02, -9.21, 14.17], [4.02, -5.41, 14.64], [-2.01, -10.3, 15.67], [2.01, -6.78, 16.92], [2.01, -4.35, 17.95], [-4.02, -7.87, 18.42], [4.02, -5.25, 19.88], [-2.01, -10.05, 20.97], [2.01, -6.23, 21.62], [2.01, -3.69, 22.7], [-4.02, -8.4, 24.16], [-2.01, -11.92, 24.63], [-2.01, -9.49, 25.66], [2.01, -5.97, 26.91], [2.01, -3.54, 27.94], [4.02, -7.06, 28.41], [-2.01, -11.77, 29.87], [-2.02, -9.28, 30.97], [1.94, -5.46, 31.58], [2.0, -2.94, 32.68], [-3.88, -7.56, 33.99], [-2.06, -11.35, 34.52], [-2.24, -8.96, 35.52], [2.03, -7.68, 7.05], [0.0, -12.55, 7.89], [0.01, -8.75, 8.48], [-4.03, -6.03, 9.86], [2.01, -10.85, 10.96], [-0.0, -14.36, 11.62], [-0.0, -11.83, 12.71], [-0.0, -9.21, 14.17], [-4.02, -5.41, 14.64], [2.01, -10.3, 15.67], [-0.0, -14.11, 16.92], [0.0, -11.68, 17.95], [0.0, -7.87, 18.42], [-4.02, -5.25, 19.88], [2.01, -10.05, 20.97], [0.0, -13.55, 21.62], [-0.0, -11.02, 22.7], [-0.0, -8.4, 24.16], [2.01, -11.92, 24.63], [2.01, -9.49, 25.66], [-0.0, -13.3, 26.91], [0.0, -10.87, 27.94], [-4.02, -7.06, 28.41], [2.01, -11.77, 29.87], [2.02, -9.25, 30.99], [0.08, -12.76, 31.59], [0.01, -10.36, 32.79], [-0.14, -7.59, 34.7], [1.96, -11.24, 34.7], [1.86, -8.89, 35.9], [3.27, -9.04, 62.07], [1.24, -9.04, 61.52], [2.26, -10.88, 59.64], [1.24, -9.04, 57.73], [3.29, -9.04, 57.28], [1.21, -9.04, 55.54], [3.26, -9.04, 55.08], [2.23, -10.88, 53.17], [3.26, -9.04, 51.26], [1.21, -9.05, 50.8], [3.28, -9.05, 49.06], [1.24, -9.05, 48.6], [2.26, -10.88, 46.69], [1.24, -9.04, 44.78], [3.29, -9.04, 44.32], [1.2, -9.04, 42.59], [3.25, -9.04, 42.16], [2.2, -10.86, 40.22], [3.32, -9.03, 38.46], [1.17, -9.09, 37.68], [0.26, -7.21, 62.07], [-1.78, -7.21, 61.52], [-0.76, -9.05, 59.64], [-1.78, -7.21, 57.73], [0.27, -7.21, 57.28], [-1.81, -7.21, 55.54], [0.24, -7.21, 55.08], [-0.79, -9.04, 53.17], [0.24, -7.21, 51.26], [-1.81, -7.21, 50.8], [0.27, -7.21, 49.06], [-1.78, -7.21, 48.6], [-0.75, -9.05, 46.69], [-1.78, -7.21, 44.78], [0.27, -7.21, 44.32], [-1.82, -7.22, 42.58], [0.23, -7.21, 42.14], [-0.77, -9.04, 40.19], [0.18, -7.13, 38.35], [-1.83, -7.12, 37.86], [-5.78, -7.21, 62.07], [4.26, -7.21, 61.52], [-0.76, -1.72, 59.64], [4.25, -7.21, 57.73], [-5.76, -7.21, 57.28], [4.22, -7.21, 55.54], [-5.79, -7.21, 55.08], [-0.79, -1.72, 53.17], [-5.79, -7.21, 51.26], [4.22, -7.21, 50.8], [-5.76, -7.21, 49.06], [4.25, -7.21, 48.6], [-0.75, -1.72, 46.69], [4.25, -7.21, 44.78], [-5.76, -7.21, 44.32], [4.21, -7.21, 42.58], [-5.8, -7.21, 42.14], [-0.77, -1.72, 40.23], [-5.8, -7.24, 38.32], [4.21, -7.23, 37.86], [3.27, -5.38, 62.07], [1.24, -5.38, 61.52], [2.26, -7.21, 59.64], [1.24, -5.38, 57.73], [3.29, -5.38, 57.28], [1.21, -5.38, 55.54], [3.26, -5.38, 55.08], [2.23, -7.21, 53.17], [3.26, -5.38, 51.26], [1.21, -5.38, 50.8], [3.28, -5.38, 49.06], [1.24, -5.38, 48.6], [2.26, -7.21, 46.69], [1.24, -5.38, 44.78], [3.29, -5.38, 44.32], [1.2, -5.39, 42.58], [3.25, -5.37, 42.15], [2.19, -7.23, 40.21], [3.23, -5.4, 38.39], [1.21, -5.41, 37.79], [0.26, -3.55, 62.07], [-1.78, -3.55, 61.52], [-0.76, -5.38, 59.64], [-1.78, -3.55, 57.73], [0.27, -3.55, 57.28], [-1.81, -3.55, 55.54], [0.24, -3.55, 55.08], [-0.79, -5.38, 53.17], [0.24, -3.55, 51.26], [-1.81, -3.55, 50.8], [0.27, -3.55, 49.06], [-1.78, -3.55, 48.6], [-0.75, -5.38, 46.69], [-1.78, -3.55, 44.78], [0.27, -3.55, 44.32], [-1.82, -3.55, 42.58], [0.24, -3.55, 42.14], [-0.79, -5.37, 40.21], [0.24, -3.55, 38.24], [-1.84, -3.51, 37.85], [0.26, -10.87, 62.07], [-1.78, -10.87, 61.52], [-0.76, -12.71, 59.64], [-1.78, -10.87, 57.73], [0.27, -10.87, 57.28], [-1.81, -10.88, 55.54], [0.24, -10.88, 55.08], [-0.79, -12.71, 53.17], [0.24, -10.88, 51.26], [-1.81, -10.88, 50.8], [0.27, -10.88, 49.06], [-1.78, -10.88, 48.6], [-0.75, -12.71, 46.69], [-1.78, -10.88, 44.78], [0.27, -10.87, 44.32], [-1.82, -10.87, 42.58], [0.23, -10.87, 42.15], [-0.79, -12.72, 40.23], [0.18, -10.97, 38.39], [-1.8, -10.93, 37.86], [-2.76, -9.04, 62.07], [1.24, -1.72, 61.52], [2.26, -3.55, 59.64], [1.24, -1.72, 57.73], [-2.75, -9.04, 57.28], [1.21, -1.72, 55.54], [-2.78, -9.04, 55.08], [2.23, -3.55, 53.17], [-2.78, -9.04, 51.26], [1.21, -1.72, 50.8], [-2.75, -9.05, 49.06], [1.24, -1.72, 48.6], [2.26, -3.55, 46.69], [1.24, -1.72, 44.78], [-2.75, -9.04, 44.32], [1.2, -1.72, 42.58], [-2.78, -9.04, 42.14], [2.21, -3.57, 40.2], [-2.77, -9.03, 38.36], [1.25, -1.72, 37.84], [-2.76, -5.38, 62.07], [1.24, -12.71, 61.52], [-3.77, -7.21, 59.64], [1.24, -12.71, 57.73], [-2.75, -5.38, 57.28], [1.21, -12.71, 55.54], [-2.78, -5.38, 55.08], [-3.8, -7.21, 53.17], [-2.78, -5.38, 51.26], [1.21, -12.71, 50.8], [-2.75, -5.38, 49.06], [1.24, -12.71, 48.6], [-3.77, -7.21, 46.69], [1.24, -12.71, 44.78], [-2.75, -5.38, 44.32], [1.2, -12.7, 42.59], [-2.78, -5.38, 42.15], [-3.82, -7.2, 40.22], [-2.82, -5.34, 38.4], [1.18, -12.72, 37.81]], "relaxed_positions_A": [[0.01, -0.35, 7.05], [-2.01, -5.22, 7.89], [4.04, -8.75, 8.48], [-0.0, -6.03, 9.86], [0.0, -3.52, 10.96], [-2.01, -7.03, 11.62], [-2.01, -4.5, 12.71], [4.02, -9.21, 14.17], [0.0, -5.41, 14.64], [0.0, -2.97, 15.67], [-2.01, -6.78, 16.92], [-2.01, -4.35, 17.95], [4.02, -7.87, 18.42], [0.0, -5.25, 19.88], [0.0, -2.72, 20.97], [-2.01, -6.23, 21.62], [-2.01, -3.69, 22.7], [4.02, -8.4, 24.16], [0.0, -4.6, 24.63], [0.0, -2.16, 25.66], [-2.01, -5.97, 26.91], [-2.01, -3.54, 27.94], [0.0, -7.06, 28.41], [0.0, -4.44, 29.87], [-0.01, -1.93, 30.96], [-1.96, -5.39, 31.58], [-2.04, -2.76, 32.7], [4.01, -7.44, 33.79], [0.03, -3.4, 35.02], [-0.04, -0.82, 35.33], [-2.0, -7.68, 7.05], [2.01, -5.22, 7.89], [-4.01, -8.75, 8.48], [4.02, -6.03, 9.86], [-2.01, -10.85, 10.96], [2.01, -7.03, 11.62], [2.01, -4.5, 12.71], [-4.02, -9.21, 14.17], [4.02, -5.41, 14.64], [-2.01, -10.3, 15.67], [2.01, -6.78, 16.92], [2.01, -4.35, 17.95], [-4.02, -7.87, 18.42], [4.02, -5.25, 19.88], [-2.01, -10.05, 20.97], [2.01, -6.23, 21.62], [2.01, -3.69, 22.7], [-4.02, -8.4, 24.16], [-2.01, -11.92, 24.63], [-2.01, -9.49, 25.66], [2.01, -5.97, 26.91], [2.01, -3.54, 27.94], [4.02, -7.06, 28.41], [-2.01, -11.77, 29.87], [-2.03, -9.29, 31.01], [1.95, -5.45, 31.59], [2.04, -2.97, 32.67], [-3.83, -7.53, 33.93], [-2.06, -11.36, 34.52], [-2.23, -8.95, 35.51], [2.03, -7.68, 7.05], [0.0, -12.55, 7.89], [0.01, -8.75, 8.48], [-4.03, -6.03, 9.86], [2.01, -10.85, 10.96], [-0.0, -14.36, 11.62], [0.0, -11.83, 12.71], [0.0, -9.21, 14.17], [-4.02, -5.41, 14.64], [2.01, -10.3, 15.67], [0.0, -14.11, 16.92], [0.0, -11.68, 17.95], [0.0, -7.87, 18.42], [-4.02, -5.25, 19.88], [2.01, -10.05, 20.97], [0.0, -13.55, 21.62], [0.0, -11.02, 22.7], [0.0, -8.4, 24.16], [2.01, -11.92, 24.63], [2.01, -9.49, 25.66], [0.0, -13.3, 26.91], [0.0, -10.87, 27.94], [-4.02, -7.06, 28.41], [2.01, -11.77, 29.87], [2.03, -9.26, 31.02], [0.07, -12.77, 31.61], [0.02, -10.4, 32.8], [-0.06, -7.58, 34.78], [1.93, -11.29, 34.71], [1.88, -8.97, 35.93], [3.24, -9.05, 62.1], [1.21, -9.05, 61.54], [2.23, -10.88, 59.66], [1.2, -9.05, 57.76], [3.25, -9.05, 57.31], [1.17, -9.05, 55.57], [3.22, -9.05, 55.11], [2.2, -10.88, 53.2], [3.22, -9.05, 51.29], [1.17, -9.05, 50.83], [3.25, -9.05, 49.09], [1.2, -9.05, 48.63], [2.23, -10.88, 46.72], [1.2, -9.05, 44.81], [3.25, -9.05, 44.35], [1.17, -9.05, 42.61], [3.22, -9.05, 42.16], [2.18, -10.87, 40.26], [3.27, -9.04, 38.44], [1.12, -9.12, 37.73], [0.22, -7.22, 62.1], [-1.81, -7.22, 61.54], [-0.79, -9.05, 59.66], [-1.81, -7.22, 57.76], [0.24, -7.22, 57.31], [-1.84, -7.22, 55.57], [0.21, -7.22, 55.11], [-0.82, -9.05, 53.2], [0.21, -7.22, 51.29], [-1.84, -7.22, 50.83], [0.23, -7.22, 49.09], [-1.81, -7.22, 48.63], [-0.79, -9.05, 46.72], [-1.81, -7.22, 44.81], [0.24, -7.22, 44.35], [-1.84, -7.22, 42.61], [0.2, -7.22, 42.15], [-0.8, -9.05, 40.23], [0.14, -7.14, 38.32], [-1.86, -7.12, 37.88], [-5.81, -7.22, 62.1], [4.22, -7.22, 61.54], [-0.79, -1.73, 59.66], [4.22, -7.22, 57.76], [-5.8, -7.22, 57.31], [4.19, -7.22, 55.57], [-5.83, -7.22, 55.11], [-0.82, -1.72, 53.2], [-5.83, -7.22, 51.29], [4.19, -7.22, 50.83], [-5.8, -7.22, 49.09], [4.22, -7.22, 48.63], [-0.79, -1.73, 46.72], [4.22, -7.22, 44.81], [-5.8, -7.22, 44.35], [4.19, -7.22, 42.61], [-5.83, -7.22, 42.15], [-0.8, -1.73, 40.25], [-5.83, -7.24, 38.3], [4.18, -7.23, 37.87], [3.24, -5.39, 62.1], [1.21, -5.39, 61.54], [2.23, -7.22, 59.66], [1.2, -5.39, 57.76], [3.25, -5.39, 57.31], [1.17, -5.39, 55.57], [3.22, -5.39, 55.11], [2.2, -7.22, 53.2], [3.22, -5.39, 51.29], [1.17, -5.39, 50.83], [3.25, -5.39, 49.09], [1.2, -5.39, 48.63], [2.23, -7.22, 46.72], [1.2, -5.39, 44.81], [3.25, -5.39, 44.35], [1.17, -5.39, 42.61], [3.22, -5.38, 42.15], [2.17, -7.23, 40.24], [3.2, -5.41, 38.39], [1.19, -5.42, 37.81], [0.22, -3.55, 62.1], [-1.81, -3.56, 61.54], [-0.79, -5.39, 59.66], [-1.81, -3.56, 57.76], [0.24, -3.56, 57.31], [-1.84, -3.56, 55.57], [0.21, -3.56, 55.11], [-0.82, -5.39, 53.2], [0.21, -3.56, 51.29], [-1.84, -3.56, 50.83], [0.23, -3.56, 49.09], [-1.81, -3.56, 48.63], [-0.79, -5.39, 46.72], [-1.81, -3.56, 44.81], [0.24, -3.56, 44.35], [-1.84, -3.56, 42.61], [0.2, -3.56, 42.14], [-0.81, -5.37, 40.24], [0.21, -3.56, 38.21], [-1.88, -3.52, 37.88], [0.22, -10.88, 62.1], [-1.81, -10.88, 61.54], [-0.79, -12.72, 59.66], [-1.81, -10.88, 57.76], [0.24, -10.88, 57.31], [-1.84, -10.88, 55.57], [0.21, -10.88, 55.11], [-0.82, -12.72, 53.2], [0.21, -10.88, 51.29], [-1.84, -10.88, 50.83], [0.23, -10.88, 49.09], [-1.81, -10.88, 48.63], [-0.79, -12.72, 46.72], [-1.81, -10.88, 44.81], [0.24, -10.88, 44.35], [-1.85, -10.88, 42.61], [0.2, -10.88, 42.16], [-0.82, -12.73, 40.26], [0.15, -10.98, 38.4], [-1.84, -10.94, 37.88], [-2.79, -9.05, 62.1], [1.21, -1.72, 61.54], [2.23, -3.56, 59.66], [1.2, -1.72, 57.76], [-2.78, -9.05, 57.31], [1.17, -1.72, 55.57], [-2.81, -9.05, 55.11], [2.2, -3.56, 53.2], [-2.81, -9.05, 51.29], [1.17, -1.73, 50.83], [-2.78, -9.05, 49.09], [1.2, -1.73, 48.63], [2.23, -3.56, 46.72], [1.2, -1.72, 44.81], [-2.78, -9.05, 44.35], [1.17, -1.73, 42.61], [-2.82, -9.05, 42.14], [2.19, -3.57, 40.24], [-2.8, -9.04, 38.34], [1.23, -1.73, 37.87], [-2.79, -5.39, 62.1], [1.21, -12.71, 61.54], [-3.81, -7.22, 59.66], [1.2, -12.71, 57.76], [-2.78, -5.39, 57.31], [1.17, -12.71, 55.57], [-2.81, -5.39, 55.11], [-3.84, -7.22, 53.2], [-2.81, -5.39, 51.29], [1.17, -12.72, 50.83], [-2.78, -5.39, 49.09], [1.2, -12.72, 48.63], [-3.8, -7.22, 46.72], [1.2, -12.71, 44.81], [-2.78, -5.39, 44.35], [1.17, -12.71, 42.61], [-2.81, -5.39, 42.15], [-3.84, -7.21, 40.26], [-2.85, -5.35, 38.4], [1.15, -12.74, 37.85]], "largest_force_eV_per_A": 0.075}, "run_times": ["structure search with the learned potential PET-MAD and D3 (250 atoms): 553 s on 16 vCPUs (AMD EPYC).", "r²SCAN+rVV10 potentials and edges of a bulk crystal in our DFT code, 2 runs (10 atoms): 6 to 8 s each on 16 vCPUs (AMD EPYC).", "HSE06 band edges of a bulk crystal in our DFT code, 2 runs (10 atoms): 9 to 19 s each on 16 vCPUs (AMD EPYC).", "r²SCAN+rVV10 relaxation of a slab in our DFT code, 3 runs (90 to 250 atoms): 138 to 1,793 s each on 16 vCPUs (AMD EPYC).", "r²SCAN+rVV10 single point of a slab in our DFT code, 3 runs (90 to 250 atoms): 58 to 447 s each on 16 vCPUs (AMD EPYC, Intel Xeon)."]}